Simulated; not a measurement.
{"formula": "Fr2TcF7", "space_group": "C2/c", "property": "effective masses", "method": {"name": "r²SCAN without spin–orbit coupling or phonons, as the bare bands' conductivity masses, averaged over each edge's carriers at 300 K", "program": "The DFT code and BoltzTraP2 26.3.1"}, "notes": ["A carrier's mass is the harmonic mean over directions.", "The distance to the next band is the least at one k-point, among the states within 0.1 eV of the edge.", "Spin–orbit coupling on its heavy atoms can change the masses markedly.", "The moments are held in their order, which a real crystal may have lost at 300 K. Another order, even of nearly the same energy, can halve or double a heavy mass.", "Values are capped at 50 mₑ. A heavier mass is only rough, and the interpolation's noise can make it far too light.", "Coordinates of k are in the reciprocal axes of the conventional cell.", "The remaining notes are on the crystal's structure and ground state.", "Nearly all the compounds of Fr from which the hull is built are copies of like elements' compounds, so a missing competing phase is likelier than usual.", "r²SCAN can choose the wrong magnetic order, or give one to a crystal that really has none."], "caution": "Some of these results are doubtful; see the notes after them.", "values": {"electron_mass_mₑ": "over 50", "electron_masses_by_direction_mₑ": {"along b": "over 50", "along a": "over 50", "normal to the ab plane": "over 50"}, "electron_density_of_states_mass_mₑ": 25, "effective_density_of_conduction_states_at_300_K_per_cm3": 3.1e+21, "conduction_bottom_at": "zone-boundary point k = (0.5, 0.5, −0.5)", "distance_to_the_next_conduction_band_of_its_spin_eV": 0.05, "hole_mass_mₑ": "over 50", "hole_masses_by_direction_mₑ": {"at 3° from the normal to the ab plane": "over 50", "along b": "over 50", "at 3° from a": "over 50"}, "hole_density_of_states_mass_mₑ": 26, "effective_density_of_valence_states_at_300_K_per_cm3": 3.2e+21, "valence_top_at": "zone-boundary point k = (1, 0, −0.5)", "distance_to_the_next_valence_band_of_its_spin_eV": 0.07}, "structure": {"cell": {"a": 15.75, "b": 6.51, "c": 10.614, "beta": 134.49}, "sites": [["Fr", "8f", 0.1678, 0.0412, 0.2539], ["Tc", "4e", 0, 0.5256, 0.25], ["F", "4e", 0, 0.824, 0.25], ["F", "8f", 0.0675, 0.2827, 0.4015], ["F", "8f", 0.0742, 0.3841, 0.9809], ["F", "8f", 0.1513, 0.4684, 0.8198]], "relaxed_in": "r²SCAN", "starting_structure": "a guess, made by putting other elements into another crystal's structure, with its cell estimated from like compounds, by learned potentials and a fit to DFT's volumes"}, "ground_state": {"method": "r²SCAN", "program": "dft", "energy_above_hull_meV_per_atom": 0, "magnetic_order": "antiferromagnetic", "kind_of_order_is_decided_in_this_method": false}, "notes_on_the_results": {"notes": ["Electrons, whose edge lies at the zone-boundary point k = (0.5, 0.5, −0.5): 51 mₑ along b, 280 along a and 2000 normal to the ab plane, with a harmonic mean of 130. Their density-of-states mass, with all bands and valleys, is 24.8 mₑ. At the edge's own wavevector, the next band of its spin lies 0.09 eV higher. Among the states within 0.1 eV of the edge, that vertical distance falls to about 0.05 eV.", "Holes, whose edge lies at the zone-boundary point k = (1, 0, −0.5): 190 mₑ at 3° from the normal to the ab plane, 220 along b and 2600 at 3° from a, with a harmonic mean of 290. Their density-of-states mass, with all bands and valleys, is 25.6 mₑ. At the edge's own wavevector, the next band of its spin lies 0.09 eV lower. Among the states within 0.1 eV of the edge, that vertical distance falls to about 0.07 eV.", "The gap of these bands, 2.27 eV, is well under HSE06's, 3.87, so their edges may be other states than the real ones, or have other shapes.", "The remaining notes are on the crystal's structure and ground state.", "The magnetic order is undecided, since the lowest states are too close to rank with confidence.", "Without a U, the gap in r²SCAN of a compound with moments on an open d shell can be several times too narrow."], "on_the_method": {"known_error": "We have no test on magnets or on bands as narrow as its electrons' and holes', whose masses depend strongly on the functional, and whose real carriers often hop as small polarons."}}, "run_times": {"this_property": ["r²SCAN single point with band energies, 5 runs (20 atoms, 96 k-points, spin-polarised): from 2.1 min (bands at 1 k-point) to 7.1 min (bands at 320 k-points) on 16 vCPUs (Intel Xeon), summing to 21 min.", "BoltzTraP2, band interpolation and Boltzmann transport (20 atoms, 10 bands, 50 irreducible k-points): 5 s on 4 vCPUs (AMD EPYC).", "Together these used 5.6 vCPU-hours."]}}